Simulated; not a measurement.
{"property": "how strain changes a point defect's energies", "host": "silicon", "formula": "Si", "defect": "Au on a site of Si paired with Te on a site of Si", "symbol": "Au_Si–Te_Si", "method": "Plane-wave PAW DFT, in a supercell of 256 sites with one k-point away from Γ, Gaussian smearing of 0.01 eV and no symmetry, at 0 K and without vibrations, dispersion or spin–orbit coupling. Each charge starts from its own lowest site, structure and spin, which a search of many sites, rebonded shapes and random moves had found in r²SCAN and HSE06, without strain and with an older build. Other low shapes or spins were tried again here, and any that came lower was taken. HSE06 relaxed the atoms to 0.005 eV/Å without strain, and to 0.01 at each strain of the series. DD-r²SCAN and r²SCAN each moved the atoms again, without strain. Each method has its own lattice and elastic constants, and its cutoff's middle is 390 eV in HSE06, 450 eV in DD-r²SCAN and 450 eV in r²SCAN. DD-r²SCAN is a dielectric-dependent global hybrid on r²SCAN, whose 8.5% of exact exchange is the inverse of r²SCAN's optical permittivity. G₀W₀ gives only the slope of the host's gap, on r²SCAN's orbitals and lattice and among 6×6×6 k-points, and warned that its gap or screening isn't converged. Each relaxed cell was searched for lower electronic states, with an open shell's net spin held. A strained one starts from the unstrained structure and magnetic order, so another form may come lower under strain. Dipoles come from the stress less the perfect supercell's, averaged over the defect's own symmetry. Charged formation energies have Kumagai and Oba's correction, with r²SCAN's static permittivity and its slope in the strain. Their dipoles take the band edge's own slope, in place of the program's estimated offset.", "known_error": "Against measurements, and as a share of their mean size, HSE06 missed the volumes of 12 dopants in Si, Ge, GaAs and diamond by 20% on average, the pressure shifts of 16 levels in Si, Ge, GaAs and InP by 19%, and the traceless dipoles of 6 defects in Si and diamond by 26%, with every clear sign right. Most of those levels' shifts are largely the band's own. No other host was checked, and so no oxide or nitride.", "definitions": "Strain and stress are positive in tension. The conventional cell's a lies along x and its b in the plane of x and y, and tensors are listed as xx, yy, zz, yz, xz and xy. The elastic dipole is minus the formation energy's slope in the strain, with the atoms' chemical potentials fixed. The relaxation volume is that energy's slope in the pressure, where 1 Å³ is 6.24 meV/GPa. It's the crystal's change of volume at a fixed number of sites. An atom's listed neighbours are only its nearest, and may leave out bonds that are over about a tenth longer. A charged defect's values depend on where its electrons go, and have the Fermi level tied to the valence band's top unless they name the conduction band. Where a strain splits either edge, dipoles and slopes take its mean, while the series takes the highest valence state and the lowest conduction one. Under biaxial strain the crystal is a film on the named plane with a free face, and under uniaxial stress a bar along the named direction with free sides, both by linear elasticity. Slopes are for the printed orientation under each equivalent plane or direction. The series takes at each sign the one that lowers the energy most, as if the defect could turn. Each charge is oriented and turned by itself, so the difference of two charges' printed slopes needn't be a level's.", "notes": ["At the charge +1: Another spin lay close in the search, so the spin is uncertain.", "At a biaxial strain of -1% in HSE06, the charge +1 may have changed its form, as an atom moved 0.19 Å and its energy is 16 meV lower than the stresses account for.", "At a uniaxial strain of -1% in HSE06, the charge +1 may have changed its form, as an atom moved 0.19 Å and its energy is 23 meV lower than the stresses account for."], "host_crystal": {"space_group": "Fd-3m", "a_b_c_Å": {"HSE06": [5.439, 5.439, 5.439], "DD-r²SCAN": [5.438, 5.438, 5.438], "r²SCAN": [5.444, 5.444, 5.444]}, "volume_per_atom_Å3": {"HSE06": 20.11, "DD-r²SCAN": 20.1, "r²SCAN": 20.17}, "bulk_modulus_GPa": {"HSE06": 98, "DD-r²SCAN": 99, "r²SCAN": 97}, "elastic_constants_in_HSE06_GPa": {"C11": 169, "C12": 63, "C44": 81}, "band_gap_eV": {"HSE06": 1.14, "DD-r²SCAN": 1.13, "r²SCAN": 0.77}, "gap_under_pressure_meV_per_GPa": {"HSE06": -17.8, "DD-r²SCAN": -17.0, "r²SCAN": -17.7, "G₀W₀": -15.4}, "dipole_to_add_per_unit_charge_for_the_conduction_band_in_HSE06_eV": [-1.7, -1.7, -1.7, 0.0, 0.0, 0.0]}, "states": [{"charge": 1, "net_spin_μB": 0, "structure_in_HSE06": {"point_group_within_0.04_Å": "m", "in_words": "One Te has 3 Si at 2.57 Å and 1 Au at 2.78 Å, and lies on a site of Si, which in the perfect crystal has 4 neighbours at a mean 2.35 Å. One Au has 3 Si at 2.36 to 2.41 Å and 1 Te at 2.78 Å, and lies 0.39 Å from a site of Si, which in the perfect crystal has 4 neighbours at a mean 2.35 Å.", "nearest_atoms_Å": ["Te -0.77 0.77 -0.87", "Au 0.77 -0.77 0.87", "Si -0.79 -2.23 1.86", "Si 2.23 0.79 1.86", "Si 2.04 -2.05 -0.74", "Si -2.25 2.25 0.62", "Si -2.25 -0.73 -2.34", "Si 0.73 2.25 -2.34"]}, "Bader_charges_and_volumes_in_HSE06": "Te -0.63 e and 32.5 Å³; Au -1.10 e and 28.2 Å³", "elastic_dipole_eV": {"HSE06": [12.3, 12.3, 4.4, -4.9, 4.9, 3.3], "DD-r²SCAN": [12.5, 12.5, 4.6, -5.0, 5.0, 3.3], "r²SCAN": [12.4, 12.4, 4.8, -4.9, 4.9, 3.3]}, "relaxation_volume_Å3": {"HSE06": 15.8, "DD-r²SCAN": 16.0, "r²SCAN": 16.3}, "relaxation_volume_with_the_Fermi_level_at_the_conduction_band_Å3": {"HSE06": 13.0, "DD-r²SCAN": 13.3, "r²SCAN": 13.5}, "slopes_of_the_formation_energy": {"meV_per_%_of_biaxial_strain": {"(0 0 1)": {"HSE06": -213, "DD-r²SCAN": -216, "r²SCAN": -213}, "(0 1 0), (1 0 0)": {"HSE06": -76, "DD-r²SCAN": -80, "r²SCAN": -81}}, "meV_per_%_of_strain_under_uniaxial_stress": {"[1 1 0]": {"HSE06": -135, "DD-r²SCAN": -136, "r²SCAN": -134}, "[1 -1 0]": {"HSE06": -64, "DD-r²SCAN": -66, "r²SCAN": -65}, "[1 0 -1], [0 1 1]": {"HSE06": 17, "DD-r²SCAN": 16, "r²SCAN": 14}, "[1 0 1], [0 1 -1]": {"HSE06": -88, "DD-r²SCAN": -90, "r²SCAN": -90}}}}, {"charge": 0, "net_spin_μB": 1, "structure_in_HSE06": {"point_group_within_0.04_Å": "m", "in_words": "One Te has 3 Si at 2.56 to 2.57 Å and 1 Au at 2.75 Å, and lies on a site of Si, which in the perfect crystal has 4 neighbours at a mean 2.35 Å. One Au has 3 Si at 2.35 to 2.40 Å and 1 Te at 2.75 Å, and lies 0.38 Å from a site of Si, which in the perfect crystal has 4 neighbours at a mean 2.35 Å. The largest moments, in μB, are 0.21 on Au and 0.19 on Si.", "nearest_atoms_Å": ["Te 0.84 0.77 0.77", "Au -0.84 -0.77 -0.77", "Si -1.92 0.82 -2.13", "Si -1.92 -2.13 0.82", "Si 0.79 -2.01 -2.01", "Si -0.63 2.25 2.25", "Si 2.32 2.26 -0.71", "Si 2.32 -0.71 2.26"]}, "elastic_dipole_eV": {"HSE06": [7.5, 11.1, 11.1, -2.4, 2.3, 2.3], "DD-r²SCAN": [7.7, 11.2, 11.2, -2.4, 2.4, 2.4], "r²SCAN": [7.6, 11.1, 11.1, -2.4, 2.3, 2.3]}, "relaxation_volume_Å3": {"HSE06": 16.2, "DD-r²SCAN": 16.2, "r²SCAN": 16.5}, "slopes_of_the_formation_energy": {"meV_per_%_of_biaxial_strain": {"(0 0 1), (0 1 0)": {"HSE06": -103, "DD-r²SCAN": -106, "r²SCAN": -106}, "(1 0 0)": {"HSE06": -166, "DD-r²SCAN": -168, "r²SCAN": -166}}, "meV_per_%_of_strain_under_uniaxial_stress": {"[1 1 0], [1 0 1]": {"HSE06": -73, "DD-r²SCAN": -75, "r²SCAN": -75}, "[1 -1 0], [1 0 -1]": {"HSE06": -23, "DD-r²SCAN": -24, "r²SCAN": -25}, "[0 1 1]": {"HSE06": -52, "DD-r²SCAN": -53, "r²SCAN": -53}, "[0 1 -1]": {"HSE06": -104, "DD-r²SCAN": -104, "r²SCAN": -103}}}}, {"charge": -1, "net_spin_μB": 0, "structure_in_HSE06": {"point_group_within_0.04_Å": "3m", "in_words": "One Au has 3 Si at 2.35 Å and 1 Te at 2.71 Å, and lies 0.38 Å from a site of Si, which in the perfect crystal has 4 neighbours at a mean 2.35 Å. One Te has 3 Si at 2.56 Å and 1 Au at 2.71 Å, and lies on a site of Si, which in the perfect crystal has 4 neighbours at a mean 2.35 Å.", "nearest_atoms_Å": ["Te -0.78 0.78 0.78", "Au 0.78 -0.78 -0.78", "Si -0.84 -1.98 -1.98", "Si 1.98 0.84 -1.98", "Si 1.98 -1.98 0.84", "Si 0.66 2.28 2.28", "Si -2.28 2.28 -0.66", "Si -2.28 -0.66 2.28"]}, "Bader_charges_and_volumes_in_HSE06": "Au -1.19 e and 28.1 Å³; Te -0.55 e and 31.7 Å³", "elastic_dipole_eV": {"HSE06": [9.7, 9.7, 9.7, -0.6, 0.6, 0.6], "DD-r²SCAN": [9.8, 9.8, 9.8, -0.5, 0.5, 0.5], "r²SCAN": [9.7, 9.7, 9.7, -0.5, 0.5, 0.5]}, "relaxation_volume_Å3": {"HSE06": 15.9, "DD-r²SCAN": 15.9, "r²SCAN": 16.1}, "relaxation_volume_with_the_Fermi_level_at_the_conduction_band_Å3": {"HSE06": 18.7, "DD-r²SCAN": 18.6, "r²SCAN": 18.9}, "slopes_of_the_formation_energy": {"meV_per_%_of_biaxial_strain": {"(0 0 1), (0 1 0), (1 0 0)": {"HSE06": -122, "DD-r²SCAN": -124, "r²SCAN": -123}}, "meV_per_%_of_strain_under_uniaxial_stress": {"[1 1 0], [1 0 1], [0 1 -1]": {"HSE06": -63, "DD-r²SCAN": -64, "r²SCAN": -63}, "[1 -1 0], [1 0 -1], [0 1 1]": {"HSE06": -51, "DD-r²SCAN": -53, "r²SCAN": -53}}}}], "levels": [{"transition": "(+1/0)", "above_the_valence_band_eV": {"HSE06": 0.48, "DD-r²SCAN": 0.44, "r²SCAN": 0.29}, "growth_of_its_distance_from_the_valence_band_meV_per_GPa": {"HSE06": 2, "DD-r²SCAN": 2, "r²SCAN": 1}, "growth_of_its_distance_from_the_conduction_band_meV_per_GPa": {"HSE06": -20, "DD-r²SCAN": -19, "r²SCAN": -19}}, {"transition": "(0/-1)", "above_the_valence_band_eV": {"HSE06": 0.93, "DD-r²SCAN": 0.92, "r²SCAN": 0.72}, "growth_of_its_distance_from_the_valence_band_meV_per_GPa": {"HSE06": -2, "DD-r²SCAN": -2, "r²SCAN": -2}, "growth_of_its_distance_from_the_conduction_band_meV_per_GPa": {"HSE06": -16, "DD-r²SCAN": -15, "r²SCAN": -15}}], "agreement_of_the_methods": "Each of the defect's volumes and slopes has 3 methods. Of the 22 that aren't close to zero, they agree on every sign, and their range is a median 2% of the largest size.", "series_in_HSE06": {"hydrostatic_pressure": {"volume_change_%": [-1.5, 0.0, 1.5], "pressure_GPa": [1.52, 0.0, -1.42], "band_gap_eV": [1.109, 1.136, 1.162], "charge_+1": {"change_in_formation_energy_meV": [147, 0, -144], "the_same_at_the_conduction_band_meV": [120, 0, -118], "mean_distance_from_Te_to_its_3_nearest_Si_Å": [2.556, 2.568, 2.58], "mean_distance_from_Au_to_its_3_nearest_Si_Å": [2.367, 2.376, 2.385]}, "charge_0": {"change_in_formation_energy_meV": [150, 0, -147], "mean_distance_from_Te_to_its_3_nearest_Si_Å": [2.553, 2.565, 2.577], "mean_distance_from_Au_to_its_3_nearest_Si_Å": [2.357, 2.365, 2.374]}, "charge_-1": {"change_in_formation_energy_meV": [147, 0, -144], "mean_distance_from_Au_to_its_3_nearest_Si_Å": [2.337, 2.345, 2.352], "mean_distance_from_Te_to_its_3_nearest_Si_Å": [2.552, 2.564, 2.576]}, "(+1/0)_above_the_valence_band_eV": [0.483, 0.48, 0.477], "(0/-1)_above_the_valence_band_eV": [0.922, 0.925, 0.928]}, "biaxial_strain_on_(0 0 1)_unless_another_is_named": {"strain_%": [-2.0, -1.0, 0.0, 1.0, 2.0], "stress_GPa": [-3.92, -1.9, 0.0, 1.8, 3.49], "volume_change_per_unit_strain": 1.26, "band_gap_eV": [0.89, 1.015, 1.136, 0.965, 0.799], "rise_of_the_valence_top_beyond_its_mean_slope_meV": [97, 46, 0, 86, 169], "what_spin–orbit_coupling_would_add_to_that_rise_meV": [0, 0, 0, -14, -16], "charge_+1": {"plane": ["(0 1 0)", "(0 1 0)", null, "(0 0 1)", "(0 0 1)"], "change_in_formation_energy_meV": [141, 78, 0, -132, -275], "the_same_at_the_conduction_band_meV": [-105, -43, 0, -304, -612], "mean_distance_from_Te_to_its_3_nearest_Si_Å": [2.547, 2.557, 2.568, 2.578, 2.588], "mean_distance_from_Au_to_its_3_nearest_Si_Å": [2.362, 2.369, 2.376, 2.384, 2.391]}, "charge_0": {"plane": ["(0 0 1)", "(0 0 1)", null, "(1 0 0)", "(1 0 0)"], "change_in_formation_energy_meV": [154, 86, 0, -170, -348], "mean_distance_from_Te_to_its_3_nearest_Si_Å": [2.545, 2.555, 2.565, 2.575, 2.585], "mean_distance_from_Au_to_its_3_nearest_Si_Å": [2.351, 2.358, 2.365, 2.372, 2.378]}, "charge_-1": {"change_in_formation_energy_meV": [131, 72, 0, -212, -428], "mean_distance_from_Au_to_its_3_nearest_Si_Å": [2.333, 2.339, 2.345, 2.351, 2.358], "mean_distance_from_Te_to_its_3_nearest_Si_Å": [2.545, 2.554, 2.564, 2.574, 2.585]}, "(+1/0)_above_the_valence_band_eV": [0.493, 0.488, 0.48, 0.442, 0.407], "(0/-1)_above_the_valence_band_eV": [0.903, 0.911, 0.925, 0.884, 0.845], "notes": ["At -2% and +2%, (0/-1) lies in the conduction band, so the charge -1 isn't stable in the gap there, though the supercell holds it."]}, "uniaxial_stress_along_[1 1 0]_unless_another_is_named": {"strain_%": [-1.0, 0.0, 1.0], "stress_GPa": [-1.76, 0.0, 1.7], "volume_change_per_unit_strain": 0.59, "band_gap_eV": [1.027, 1.136, 1.048], "rise_of_the_valence_top_beyond_its_mean_slope_meV": [74, 0, 40], "what_spin–orbit_coupling_would_add_to_that_rise_meV": [-13, 0, -5], "charge_+1": {"direction": ["[1 0 -1]", null, "[1 1 0]"], "change_in_formation_energy_meV": [0, 0, -94], "the_same_at_the_conduction_band_meV": [-109, 0, -182], "mean_distance_from_Te_to_its_3_nearest_Si_Å": [2.561, 2.568, 2.575], "mean_distance_from_Au_to_its_3_nearest_Si_Å": [2.372, 2.376, 2.381]}, "charge_0": {"direction": ["[1 -1 0]", null, "[0 1 -1]"], "change_in_formation_energy_meV": [3, 0, -104], "mean_distance_from_Te_to_its_3_nearest_Si_Å": [2.559, 2.565, 2.571], "mean_distance_from_Au_to_its_3_nearest_Si_Å": [2.36, 2.365, 2.37]}, "charge_-1": {"direction": ["[1 -1 0]", null, "[1 1 0]"], "change_in_formation_energy_meV": [-25, 0, -105], "mean_distance_from_Au_to_its_3_nearest_Si_Å": [2.343, 2.345, 2.349], "mean_distance_from_Te_to_its_3_nearest_Si_Å": [2.561, 2.564, 2.57]}, "(+1/0)_above_the_valence_band_eV": [0.483, 0.48, 0.471], "(0/-1)_above_the_valence_band_eV": [0.897, 0.925, 0.924]}}, "run_times": ["r²SCAN relaxation and search for lower states of the perfect supercell, in the DFT code (256 atoms): 158 s on 16 vCPUs (AMD EPYC).", "r²SCAN relaxation, in the DFT code, 2 runs (256 atoms): 403 to 434 s each on 8 vCPUs (AMD EPYC 9755).", "HSE06 relaxation and search for lower states of the perfect supercell, in the DFT code (256 atoms): 30 s on one H200.", "HSE06 relaxation, in the DFT code, 2 runs (256 atoms): 19 to 32 s each on one H100.", "HSE06 relaxation and search for lower states, in the DFT code, 4 runs (256 atoms): 52 to 69 s each on one H100.", "HSE06 relaxations and searches for lower states under strain of the perfect supercell, in the DFT code, 3 runs (256 atoms): 59 to 105 s each on one H100.", "HSE06 relaxations and searches for lower states under strain of the perfect supercell, in the DFT code, 5 runs (256 atoms): 56 to 110 s each on one H200.", "HSE06 relaxations and searches for lower states under strain, in the DFT code, 3 runs (256 atoms): 313 to 398 s each on one H100.", "DD-r²SCAN relaxation and search for lower states of the perfect supercell, in the DFT code (256 atoms): 47 s on one H200.", "DD-r²SCAN relaxation and search for lower states, in the DFT code, 3 runs (256 atoms): 62 to 66 s each on one H100.", "r²SCAN relaxation and search for lower states, in the DFT code, 3 runs (256 atoms): 439 to 500 s each on 16 vCPUs (Intel Xeon 6975P-C)."]}